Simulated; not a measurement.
{"title": "Diffusion of Ga through ordered TiAlN₂, as an interstitial", "series": ["Ga in conducting nitrides, between the sites", "Guests in ordered TiAlN₂, between the sites"], "method": "Plane-wave PAW DFT in our DFT code, in a neutral periodic cell of the ideal crystal, of fixed size, at 0 K, with no zero-point energy or spin–orbit coupling. The learned potential PET-OMat-S 1.0 proposed starting structures, and gives none of the values. r²SCAN relaxed them with quicker settings: a 2×2×2 k-mesh, a smearing of 0.2 eV, coarser grids, larger cores for a host's late metals, and plane waves that fade out around 390 eV. r²SCAN's energies are single points at those structures, on a 6×6×6 mesh (interpolated from a coarser one) with that cutoff at 510 eV and a search for lower electronic and magnetic states, and are extrapolated from a smearing of 0.1 eV to none. PBEsol, RPBE and optB86b-vdW gave single points on the coarse mesh, with spin only where r²SCAN has moments and with those structures stretched to each one's own lattice, and take r²SCAN's correction for the mesh.", "search": "The potential found 23 forms and tried 67 paths between them. r²SCAN then made 28 relaxations, screened the saddles that could matter by single points, and made 13 climbing-image elastic bands, from bent starts. No saddle's vibrations were calculated. The search lets the guest push out a host atom that stays near, but adds no other defect to the ideal crystal. This is diffusion through the perfect lattice, while in a real film grain boundaries are often much faster.", "definitions": "The migration barrier is the highest saddle of the lowest path found on which the guest can travel without end, over the defect's lowest form. The highest saddle over the guest's own element is the solution energy plus the barrier. The guest comes from orthorhombic (α) Ga. A relaxation volume is by how much the defect would swell the crystal at a fixed shape (which the bulk modulus also assumes), and directions are on the conventional cell's three axes.", "known_errors": "Interstitials' barriers in compounds haven't been checked against measurements. In tests, a final mesh 1.6 times as dense moved 9 barriers by 0.01 eV on average (0.4% of their size, and 0.03 eV at most), and 21 vacancies' formation energies by 0.03 eV on average (1.4% of their size, and 0.13 eV at most). Cells of twice the size moved 14 barriers by 0.09 eV on average (3.0% of their size, and 0.39 eV at most), and 12 vacancies' formation energies by 0.07 eV on average (2.3% of their size, and 0.29 eV at most). VASP in our DFT code's place moved 7 barriers by 0.01 eV on average (0.3% of their size, and 0.02 eV at most), and 4 vacancies' formation energies by 0.01 eV on average (0.3% of their size, and 0.02 eV at most). The search can miss a lower path or form. Of 53 routes that a test searched again, twice as hard and with other potentials, 4 ended with a saddle or a resting form over 0.1 eV lower, and 2 with one that much higher, by up to 23% of the barrier. ", "doubts": ["Some of these results are doubtful; see the notes after them."], "host": {"name": "ordered TiAlN₂", "structure": "rock salt with its two metals in the γ-LiFeO₂ order, as a model of the random alloy", "space_group": "I4_1/amd (141)", "r²SCAN lattice constants, Å": [4.155, 4.155, 8.316], "r²SCAN bulk modulus, GPa": 278, "supercell": "128 sites, at least 11.75 Å from their images", "formation energy, eV per atom": {"r²SCAN": -1.56, "PBEsol": -1.51, "RPBE": -1.14, "optB86b-vdW": -1.54}, "r²SCAN mean Bader charges, e": {"Ti": 1.85, "Al": 2.54, "N": -2.19}}, "values": {"migration barrier, eV": {"r²SCAN": 0.81, "PBEsol": 0.69, "RPBE": 0.78, "optB86b-vdW": 0.75}, "solution energy, eV": {"r²SCAN": 11.2, "PBEsol": 10.68, "RPBE": 10.37, "optB86b-vdW": 10.67}, "highest saddle over the guest's own element, eV": {"r²SCAN": 12.01, "PBEsol": 11.37, "RPBE": 11.15, "optB86b-vdW": 11.41}, "directions": "That barrier is for travel along [0 0 1] or any equivalent.", "migration barrier in all three dimensions, eV": {"r²SCAN": 0.84, "PBEsol": 0.87, "RPBE": 0.78, "optB86b-vdW": 0.82}, "agreement": "r²SCAN, PBEsol, RPBE and optB86b-vdW put the migration barrier from 0.69 to 0.81 eV, a spread of 15% of r²SCAN's value."}, "rates": {"about": "Each is log₁₀ of a rate in s⁻¹, as ν exp(−E/kT) with that functional's energy. ν is 5.7 THz, the frequency in a sine-shaped well of the limiting hop's r²SCAN height, length and mass. That leaves out the entropy and the number of equivalent hops, which can add two or more decades, and an error of 0.1 eV is 0.75 decades at 400 °C.", "one interstitial's passages over the highest saddle": {"100 °C": {"r²SCAN": 1.8, "PBEsol": 3.5, "RPBE": 2.2, "optB86b-vdW": 2.7}, "400 °C": {"r²SCAN": 6.7, "PBEsol": 7.6, "RPBE": 6.9, "optB86b-vdW": 7.2}, "800 °C": {"r²SCAN": 9.0, "PBEsol": 9.5, "RPBE": 9.1, "optB86b-vdW": 9.2}}}, "the lowest form, in r²SCAN": {"form": "The guest lies off the sites, 0.91 Å from the nearest. Empty or shared site: Al (0.9 Å from the guest). An atom of Al (2.1 Å from the guest) lies off the sites, 1.8 Å from an atom of N.", "guest's nearest atoms' distances, Å": {"N": [1.87, 1.87, 1.91], "Al": [2.09], "Ti": [2.42]}, "guest's Bader charge, e": 0.55, "guest's Bader volume, Å³": 10.3, "guest's moment, μB": 0.0, "relaxation volume, Å³": 23.6, "atoms around the guest (x y z from it, Å)": "N 0.50 0.62 1.69; N 0.46 -1.78 -0.33; N -1.72 0.55 -0.62; Al 1.20 1.24 -1.18; Ti -1.68 -1.66 -0.53; Ti -1.66 0.57 1.72; Al 0.54 -1.72 1.70; N -1.57 -1.54 1.70; N 0.49 0.63 -2.71; N 0.57 2.79 -0.42; N 2.82 0.65 -0.66; Ti 0.52 -1.51 -2.54; Ti 2.56 -1.49 -0.51; Al -1.57 0.56 -2.59; Ti 2.61 0.57 1.58; Al 0.52 2.65 1.58; Ti -1.60 2.67 -0.51; N 2.57 -1.52 1.69; N -1.56 -1.52 -2.68; N -1.56 2.64 1.68"}, "the highest saddle, in r²SCAN": {"on a hop in which": "an atom of Al moves 1.36 Å and the guest moves 1.0 Å", "guest's nearest atoms' distances, Å": {"N": [1.81, 1.81, 2.07, 2.08], "Al": [2.08], "Ti": [2.23]}, "guest's Bader charge, e": 1.13, "guest's Bader volume, Å³": 8.1, "guest's moment, μB": 0.0, "relaxation volume, Å³": 22.1, "atoms around the guest (x y z from it, Å)": "N -0.81 1.62 0.14; N 1.62 -0.80 -0.15; N -0.78 -0.80 1.75; Al -1.47 -1.47 -0.01; N -0.80 -0.78 -1.75; Ti 1.58 1.57 0.00; Ti 1.39 -0.77 2.11; Ti -0.77 1.38 -2.11; Al -0.79 1.46 2.10; Al 1.46 -0.79 -2.11; N 1.33 1.33 2.15; N 1.33 1.33 -2.16; N -3.09 -0.78 -0.11; N -0.78 -3.09 0.10; Ti 1.37 -2.89 -0.01; Ti -2.89 1.37 0.00"}, "path": {"about": "Energies here are r²SCAN's with the quicker settings, over form A, which is the lowest with the final ones. These hops can be repeated without end, and each round advances the guest by 2.08 Å along [0 0 1] on average.", "forms": {"A": {"energy, eV": 0.0, "form": "The guest lies off the sites, 0.91 Å from the nearest. Empty or shared site: Al (0.9 Å from the guest). An atom of Al (2.1 Å from the guest) lies off the sites, 1.8 Å from an atom of N."}, "B": {"energy, eV": 0.17, "form": "The guest lies off the sites, 1.72 Å from the nearest."}}, "hops": [{"from": "A", "to": "B", "in which": "the guest moves 0.86 Å", "top, eV": 0.29}, {"from": "B", "to": "A", "in which": "the guest moves 0.86 Å", "top, eV": 0.29}, {"from": "A", "to": "A", "in which": "an atom of Al moves 1.36 Å and the guest moves 1.0 Å", "top, eV": 0.8}]}, "notes_on_the_results": {"doubts": ["With the quicker settings r²SCAN also found a structure 0.92 eV under the lowest interstitial, in which two or more host atoms are on wrong sites. It isn't counted."]}, "run_times": ["r²SCAN relaxation of the perfect supercell, in our DFT code (128 atoms): 61 s on 16 vCPUs (AMD EPYC).", "r²SCAN single points at the full cutoff, on the fine mesh with a search for lower electronic states, and on the coarse mesh, in our DFT code (128 atoms): 960 s on 16 vCPUs (AMD EPYC).", "single points in PBEsol, RPBE, optB86b-vdW, in our DFT code (128 atoms): 77 s on 8 vCPUs (AMD EPYC).", "relaxations of a reference crystal or molecule in each functional, in our DFT code, 10 runs (1 to 8 atoms): 6 to 107 s each on 8 vCPUs (AMD EPYC, Intel Xeon).", "a search for forms and paths with the learned potential PET-OMat-S 1.0, which only proposes structures, 2 runs (129 atoms): 848 to 1,122 s each on 8 vCPUs (AMD EPYC).", "a stretch of the search for the lowest path, which is many r²SCAN relaxations and elastic bands, in our DFT code (129 atoms): 294 s on one H100.", "r²SCAN single points at the full cutoff, on the fine mesh with a search for lower electronic states, and on the coarse mesh, in our DFT code, 3 runs (129 atoms): 43 to 84 s each on one H100.", "single points in PBEsol, RPBE, optB86b-vdW, in our DFT code (129 atoms): 20 s on one H100."]}